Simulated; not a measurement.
{"property": "wetting of a surface by a metal: the energies of its first pseudomorphic layers", "metal": "Zn", "substrate": "W(100)", "series": ["Whole layers on W(100), by the metal", "Whole layers of Zn, by the substrate"], "slab": "The slab was cut from the bulk crystal, and its lowest 2 atoms are held. Its cell has 10 atoms.", "method": "Plane-wave PAW DFT, with a dipole correction, a 15×15 k-mesh and 0.15 eV of Gaussian smearing, from which the energies are extrapolated to none. r²SCAN+rVV10 (cutoff 450 eV) chose the structures. PBEsol (420 eV), rev-vdW-DF2 (420 eV) and RPBE (420 eV) relaxed those again wherever they give a value, with no wider search. Each of these has its own lattice constant. In the DFT code each final energy had a search for lower electronic states with collinear spins, which doesn't try every magnetic order. There is no spin–orbit, zero-point or thermal term, and no vibrations were calculated. The free atom is in each method's lowest state, which needn't be the real atom's.", "search": "Each layer has one atom in the face's smallest cell. It was relaxed from each deep hollow of the best stack so far. The stacks of two and three were also built whole on the clean slab, with each layer in either of its two deepest places, and relaxed. Each method then relaxed the best again from a shifted start with no symmetry, while the other places may be saddles. The buried layer began as the first, with its atom and the substrate's top one swapped. The face's smallest cell allows nothing with a longer period, such as a slightly denser or looser layer, a dislocation, a ripple, or an alloy or antiferromagnetic order within a layer, any of which could lie lower. The clean face is unreconstructed too, which favours wetting where the real one reconstructs.", "definitions": "A layer's energy is the best stack's with it less the best without it, for each atom, over the unstrained bulk metal. If the first is negative, a whole layer is lower than large islands on this bare surface, so the metal wets it in equilibrium. If it's positive, this pseudomorphic layer alone doesn't wet.", "known_errors": "This method missed our own mark against measurements. In r²SCAN+rVV10 the first layer's sign gave the observed growth in 29 of 35 pairs, and wrongly said 'wets' in 1 and 'does not wet' in 5, while guessing that metals alone are wetted gets 29. Most of the latter misses are cobalt's. Real growth needn't be in equilibrium, and no nitride or carbide was among those pairs. On twelve of their own faces, metals' layers, which should be zero, were within 0.04 eV of it (about 1% of their cohesive energies). The smallest cell can hold a layer that isn't stable. ", "doubts": ["Some of these results are doubtful; see the notes after them."], "layers'_energies_over_the_bulk_metal_eV": {"layer 1": {"r²SCAN+rVV10": -1.45, "PBEsol": -1.35, "rev-vdW-DF2": -1.31, "RPBE": -1.3}, "layer 2": {"r²SCAN+rVV10": 0.11, "PBEsol": 0.09, "rev-vdW-DF2": 0.06, "RPBE": 0.09}, "layer 3": {"r²SCAN+rVV10": 0.12, "PBEsol": 0.12, "rev-vdW-DF2": 0.1, "RPBE": 0.1}}, "agreement_on_the_sign": {"layer 1": "all 4 methods agree", "layer 2": "all 4 methods agree", "layer 3": "all 4 methods agree"}, "first_layer's_change_of_the_surface_energy_J_per_m2": {"r²SCAN+rVV10": -2.33, "PBEsol": -2.17, "rev-vdW-DF2": -2.09, "RPBE": -2.04}, "first_layer's_binding_against_free_atoms_eV": {"r²SCAN+rVV10": 3.14, "PBEsol": 2.93, "rev-vdW-DF2": 2.42, "RPBE": 2.04}, "first_layer_buried_under_the_substrate's_top_layer_over_lying_on_it_eV": {"r²SCAN+rVV10": 2.48, "PBEsol": 2.4, "rev-vdW-DF2": 2.39, "RPBE": 2.45}, "free_atom's_unpaired_electrons": {"r²SCAN+rVV10": 0.0, "PBEsol": 0.0, "rev-vdW-DF2": 0.0, "RPBE": 0.0}, "bulk_metal_cohesive_energy_eV": {"r²SCAN+rVV10": 1.69, "PBEsol": 1.58, "rev-vdW-DF2": 1.1, "RPBE": 0.74}, "in_r²SCAN+rVV10": {"surface_cell_ang": [[3.162, 0.0], [0.0, 3.162]], "bulk_metal": "hcp, with a = 2.594 Å and c = 4.880 Å", "principal_strains_of_the_layers_percent": {"against bcc (100) at the same volume per atom": [3.6, 3.6]}, "clean_slab": {"work_function_eV": 4.2}, "with 1 layer": {"neighbours_beneath_from_the_first_layer_up": ["4 W at 2.66 Å and 1 W at 2.97 Å, and straight above W at a depth of 2.97 Å"], "bader_charges_from_the_first_layer_up_e": [-0.11], "Hirshfeld_moments_from_the_first_layer_up_muB": [0.0], "work_function_eV": 4.35, "atoms_ang": ["W 0.000 0.000 2.000", "W 1.581 1.581 3.581", "W 0.000 0.000 5.151", "W 1.581 1.581 6.736", "W 0.000 0.000 8.306", "W 1.581 1.581 9.894", "W 0.000 0.000 11.474", "W 1.581 1.581 13.046", "W 0.000 0.000 14.628", "W 1.581 1.581 16.151", "Zn 3.162 3.162 17.595"]}, "with 2 layers": {"neighbours_beneath_from_the_first_layer_up": ["4 W at 2.74 Å and 1 W at 3.05 Å, and straight above W at a depth of 3.05 Å", "4 Zn at 2.59 Å and 1 W at 2.90 Å, and straight above W at a depth of 2.90 Å"], "bader_charges_from_the_first_layer_up_e": [-0.08, -0.01], "Hirshfeld_moments_from_the_first_layer_up_muB": [0.0, 0.01], "work_function_eV": 4.55, "atoms_ang": ["W 0.000 0.000 2.000", "W 1.581 1.581 3.581", "W 0.000 0.000 5.152", "W 1.581 1.581 6.737", "W 0.000 0.000 8.312", "W 1.581 1.581 9.895", "W 0.000 0.000 11.480", "W 1.581 1.581 13.041", "W 0.000 0.000 14.649", "W 1.581 1.581 16.110", "Zn 3.162 3.162 17.698", "Zn 4.742 4.742 19.008"]}, "with 3 layers": {"neighbours_beneath_from_the_first_layer_up": ["4 W at 2.69 Å and 1 W at 2.96 Å, and straight above W at a depth of 2.96 Å", "4 Zn at 2.68 Å and 1 W at 2.96 Å, and straight above W at a depth of 2.96 Å", "4 Zn at 2.59 Å and 1 Zn at 2.79 Å, and straight above Zn at a depth of 2.79 Å"], "bader_charges_from_the_first_layer_up_e": [-0.07, -0.03, -0.01], "Hirshfeld_moments_from_the_first_layer_up_muB": [0.0, 0.0, 0.0], "work_function_eV": 3.8, "atoms_ang": ["W 0.000 0.000 2.000", "W 1.581 1.581 3.581", "W 0.000 0.000 5.154", "W 1.581 1.581 6.735", "W 0.000 0.000 8.312", "W 1.581 1.581 9.893", "W 0.000 0.000 11.478", "W 1.581 1.581 13.035", "W 0.000 0.000 14.644", "W 1.581 1.581 16.114", "Zn 3.162 3.162 17.603", "Zn 4.742 4.742 19.078", "Zn 6.323 6.323 20.392"]}, "with the buried layer": {"top_atoms_ang": ["W 1.581 1.581 13.057", "W 0.000 0.000 14.616", "Zn 1.581 1.581 15.949", "W 3.162 3.162 17.243"]}}, "notes_on_the_results": {"doubts": ["The clean slab is magnetic in r²SCAN+rVV10, which may be an artefact, and the energies there include whatever of that magnetism the metal quenches."]}, "run_times": ["r²SCAN+rVV10 relaxation of a bulk metal in the DFT code, 2 runs (1 to 2 atoms): 9 to 10 s each on 8 vCPUs (AMD EPYC).", "r²SCAN+rVV10 relaxation of a clean slab (10 atoms): 188 s on 16 vCPUs (AMD EPYC).", "r²SCAN+rVV10 relaxation of whole layers, with the search for lower states, in the DFT code, 23 runs (11 to 13 atoms): 169 to 1,059 s each on 8 vCPUs (AMD EPYC, AMD EPYC 9755, Intel Xeon).", "r²SCAN+rVV10 relaxation of whole layers from a shifted start, with no symmetry, in the DFT code, 14 runs (11 to 13 atoms): 163 to 1,040 s each on 8 vCPUs (AMD EPYC, AMD EPYC 9755, Intel Xeon).", "PBEsol relaxation of a bulk metal in the DFT code, 2 runs (1 to 2 atoms): 8 s each on 8 vCPUs (AMD EPYC).", "PBEsol relaxation of a clean slab (10 atoms): 10 s on 16 vCPUs (AMD EPYC).", "PBEsol relaxation of whole layers, with the search for lower states, in the DFT code, 4 runs (11 to 13 atoms): 119 to 130 s each on 8 vCPUs (AMD EPYC).", "PBEsol relaxation of whole layers from a shifted start, with no symmetry, in the DFT code, 4 runs (11 to 13 atoms): 46 to 76 s each on 8 vCPUs (AMD EPYC).", "rev-vdW-DF2 relaxation of a bulk metal in the DFT code, 2 runs (1 to 2 atoms): 12 s each on 8 vCPUs (AMD EPYC).", "rev-vdW-DF2 relaxation of a clean slab (10 atoms): 11 s on 16 vCPUs (AMD EPYC).", "rev-vdW-DF2 relaxation of whole layers, with the search for lower states, in the DFT code, 4 runs (11 to 13 atoms): 75 to 108 s each on 8 vCPUs (AMD EPYC).", "rev-vdW-DF2 relaxation of whole layers from a shifted start, with no symmetry, in the DFT code, 4 runs (11 to 13 atoms): 48 to 91 s each on 8 vCPUs (AMD EPYC).", "RPBE relaxation of a bulk metal in the DFT code, 2 runs (1 to 2 atoms): 7 to 8 s each on 8 vCPUs (AMD EPYC).", "RPBE relaxation of a clean slab (10 atoms): 12 s on 16 vCPUs (AMD EPYC).", "RPBE relaxation of whole layers, with the search for lower states, in the DFT code, 4 runs (11 to 13 atoms): 131 to 183 s each on 8 vCPUs (AMD EPYC).", "RPBE relaxation of whole layers from a shifted start, with no symmetry, in the DFT code, 4 runs (11 to 13 atoms): 54 to 106 s each on 8 vCPUs (AMD EPYC).", "r²SCAN+rVV10 single point of a clean slab, with the search for lower states, in the DFT code (10 atoms): 193 s on 16 vCPUs (AMD EPYC).", "r²SCAN+rVV10 states of a free atom in the DFT code (1 atoms): 23 s on 8 vCPUs (AMD EPYC).", "PBEsol single point of a clean slab, with the search for lower states, in the DFT code (10 atoms): 49 s on 16 vCPUs (AMD EPYC).", "PBEsol states of a free atom in the DFT code (1 atoms): 11 s on 8 vCPUs (AMD EPYC).", "rev-vdW-DF2 single point of a clean slab, with the search for lower states, in the DFT code (10 atoms): 43 s on 16 vCPUs (AMD EPYC).", "rev-vdW-DF2 states of a free atom in the DFT code (1 atoms): 14 s on 8 vCPUs (AMD EPYC).", "RPBE single point of a clean slab, with the search for lower states, in the DFT code (10 atoms): 49 s on 16 vCPUs (AMD EPYC).", "RPBE states of a free atom in the DFT code (1 atoms): 7 s on 8 vCPUs (AMD EPYC)."]}